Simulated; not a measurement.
{"material": "Cmc2₁ Si₂N₂O(110) on F-43m ZnS(110)", "family": "junctions of semiconductors and insulators", "design": {"substrate": "ZnS", "film": "Si2N2O", "fit": 1}, "method": "One abrupt interface between two stoichiometric slabs in vacuum, at 0 K, with the film strained to the substrate. Indices are on the axes of each space group's standard setting. Each crystal was relaxed beforehand in r²SCAN+rVV10 in VASP. The learned potential PET-MAD ranked its faces and endings, and with D3 chose the arrangement, and but for magnetic metals and some other magnets set the film's thinning and inner displacements and each slab's far face, which DFT holds as they are. r²SCAN+rVV10 in our DFT code (PAW, 480 eV, dipole correction) relaxed up to 6 Å on each side of the interface, and the same atoms of each slab alone, for up to three pairs of endings. The values are those of the pair with the highest work of separation less the cost of its two cuts, which is the potential's less what the bare slabs gain in DFT. Band edges are those of the unstrained bulk crystals in HSE06, plus any spin–orbit shift from r²SCAN in VASP, lined up by the atoms' potentials in each slab's middle, and followed to the interface along any field there.", "check_against_measurements": {"summary": "The valence offsets were compared with published measurements on 103 pairs, whatever face was measured, and the conduction offsets on 40, many of them derived from measured gaps. They were 0.91 and 0.93 eV off (root mean square). Half of the valence offsets were within 0.38 eV, but 19 missed by over 1 eV, and the worst by 3.9 eV. Sorted afterwards, those with a face that is said to be made neutral by a partly filled plane, or with a warning of a field, did no better than predicting no change, and those with a gap of over 6 eV were about 1.2 eV off. The work and the dipole are unchecked. About a fifth of the library was added after this comparison: most of its magnets, ordered alloys and semimetals, every crystal of over 24 atoms, and those with Pr, Nd or a noble gas.", "properties": {"valence offset": {"bar": "missed, with a mean error in a change of 0.92 eV, against a bar of 0.35 and 1.76 for predicting no change", "least_change_taken_as_resolved": "0.95 eV"}, "conduction offset": {"bar": "missed, with a mean error in a change of 0.70 eV, against a bar of 0.35 and 1.42 for predicting no change", "least_change_taken_as_resolved": "0.95 eV"}}}, "known_limit": "Our DFT code often warns that a k-mesh, which is shifted off Γ, lacks the crystal's symmetry. For 107 bulk crystals with that warning, the HSE06 gaps were within 0.1 eV of VASP's. Its effect on the slabs is untested.", "warnings": ["Nothing tests how far the two crystals would react in time, or whether this interface could be grown. Other faces, endings or oxygen contents can give very different values."], "substrate": {"formula": "ZnS", "space_group": "F-43m", "lattice_lengths_A": [5.37, 5.37, 5.37], "face": "(110)", "cells_in_the_ending": 1, "outer_planes_before_relaxing": "ZnS, ZnS at 1.9 Å", "on_the_relaxed_bare_face": "each element's outermost atom lies at a depth of 0.0 Å for S and 0.6 Å for Zn", "hse06_gap_eV": 3.4, "r2scan_rvv10_gap_without_spin_orbit_coupling_eV": 2.7, "spin_orbit_coupling_included": true, "bare_ionisation_energy_eV": 6.79, "bare_electron_affinity_eV": 3.39}, "film": {"formula": "Si2N2O", "space_group": "Cmc2_1", "lattice_lengths_A": [8.874, 5.489, 4.849], "face": "(110)", "cells_in_the_ending": 1, "outer_planes_before_relaxing": "SiN, O at 0.6 Å, N at 1.2 Å, Si₂ at 1.6 Å", "on_the_relaxed_bare_face": "each element's outermost atom lies at a depth of 0.0 Å for N, 0.4 Å for Si and 0.5 Å for O", "note": "The lattice lengths are the unstrained crystal's, and the bare levels the strained film's.", "hse06_gap_eV": 6.65, "r2scan_rvv10_gap_without_spin_orbit_coupling_eV": 5.54, "spin_orbit_coupling_included": false, "bare_ionisation_energy_eV": 8.0, "bare_electron_affinity_eV": 1.35}, "fit": "3 cells of Si₂N₂O(110) on 4 of ZnS(110), with [1-10] along [001], in 81.6 Å² and 200 atoms; the film is strained by +4.4% and +2.9% in the plane and −2.1% along its normal", "values": {"valence_offset_eV": -0.37, "conduction_offset_eV": 2.88, "work_of_separation_J_per_m2": 0.81, "shortest_distance_across_A": 1.92, "interface_dipole_eV": 0.83, "alignment": "straddling (type I), with the lower conduction edge in ZnS and the higher valence edge in ZnS"}, "standard_errors": {}, "definitions": {"valence_offset_eV": "The film's valence edge less the substrate's.", "conduction_offset_eV": "The film's conduction edge less the substrate's.", "work_of_separation_J_per_m2": "The energy to part the interface into two relaxed slabs, with the film still strained.", "shortest_distance_across_A": "The shortest distance between an atom of the substrate and one of the film.", "interface_dipole_eV": "How far joining raises the film's levels against the substrate's, from where a common vacuum level puts them."}, "search": ["the learned potential PET-MAD, with D3's dispersion, relaxed 32 placings, and has a work of separation of 0.85 J/m² for this one", "ZnS ends, before relaxing and in one cell of its face, in ZnS, ZnS at 1.9 Å", "Si₂N₂O ends, before relaxing and in one cell of its face, in SiN, O at 0.6 Å, N at 1.2 Å, Si₂ at 1.6 Å"], "other_endings": [], "bonding": "shortest distance across 1.92 Å (N–Zn, the film's atom first); contacts within 1.17 times their covalent radii and 0.7 Å of both atoms' shortest: N–Zn 3.7 per nm² at 1.92–2.01 Å, Si–S 3.7 per nm² at 2.20–2.34 Å, Si–Zn 1.2 per nm² at 2.69 Å", "structure": {"cell_A": [[0.0, 5.37, 0.0], [-15.19, 0.0, 0.0], [0.0, 0.0, 50.4]], "symbols": "Zn S Zn S Zn S Zn S Zn S Zn S Zn S Zn S Zn S Zn S Zn S Zn S Zn S Zn S Zn S Zn S Zn S Zn S Zn S Zn S Zn S Zn S Zn S Zn S Zn S Zn S Zn S Zn S Zn S Zn S Zn S Zn S Zn S Zn S Zn S Zn S Zn S Zn S Zn S Zn S N Si O N Si Si N O Si N N Si O N Si Si N O Si N N Si O N Si Si N O Si N N Si O N Si Si N O Si N N Si O N Si Si N O Si N N Si O N Si Si N O Si N N Si O N Si Si N O Si N N Si O N Si Si N O Si N N Si O N Si Si N O Si N N Si O N Si Si N O Si N N Si O N Si Si N O Si N N Si O N Si Si N O Si N", "substrate_atoms": 80, "positions_from_the_learned_potential_A": [[-9.5, 3.07, 7.82], [-7.6, 4.12, 7.25], [-11.39, 5.37, 9.19], [-9.49, 1.34, 9.3], [-9.49, 2.7, 11.2], [-11.39, 4.05, 11.15], [-7.6, 5.37, 13.07], [-9.49, 1.34, 13.07], [-9.49, 2.69, 14.97], [-7.6, 4.03, 14.97], [-11.39, 0.0, 16.87], [-9.49, 1.34, 16.87], [-9.49, 2.69, 18.77], [-11.39, 4.03, 18.77], [-11.49, 0.01, 20.64], [-9.53, 1.26, 20.51], [-9.57, 2.73, 22.22], [-11.36, 4.09, 22.55], [-10.72, 5.35, 24.38], [-9.43, 1.84, 24.24], [-5.7, 3.07, 7.82], [-3.8, 4.12, 7.25], [-7.59, 5.37, 9.19], [-5.7, 1.34, 9.3], [-5.7, 2.7, 11.2], [-7.59, 4.05, 11.15], [-3.8, 5.37, 13.07], [-5.7, 1.34, 13.07], [-5.7, 2.69, 14.97], [-3.8, 4.03, 14.97], [-7.6, 0.0, 16.87], [-5.7, 1.34, 16.87], [-5.7, 2.69, 18.77], [-7.6, 4.03, 18.77], [-7.54, 0.12, 20.49], [-5.63, 1.36, 20.66], [-5.74, 2.8, 22.47], [-7.66, 4.02, 22.23], [-7.98, 0.36, 23.55], [-6.13, 1.34, 24.27], [-1.9, 3.07, 7.82], [-0.0, 4.12, 7.25], [-3.8, 5.37, 9.19], [-1.9, 1.34, 9.3], [-1.9, 2.7, 11.2], [-3.8, 4.05, 11.15], [-0.0, 5.37, 13.07], [-1.9, 1.34, 13.07], [-1.9, 2.69, 14.97], [-0.0, 4.03, 14.97], [-3.8, 0.0, 16.87], [-1.9, 1.34, 16.87], [-1.9, 2.69, 18.77], [-3.8, 4.03, 18.77], [-3.75, 5.31, 20.75], [-1.88, 1.35, 20.78], [-1.94, 2.67, 22.77], [-3.86, 4.02, 22.74], [-4.22, 0.08, 24.65], [-2.11, 0.99, 24.46], [-13.29, 3.07, 7.82], [-11.39, 4.12, 7.25], [-15.19, 5.37, 9.19], [-13.29, 1.34, 9.3], [-13.29, 2.7, 11.2], [-15.19, 4.05, 11.15], [-11.39, 5.37, 13.07], [-13.29, 1.34, 13.07], [-13.29, 2.69, 14.97], [-11.39, 4.03, 14.97], [0.0, 0.0, 16.87], [-13.29, 1.34, 16.87], [-13.29, 2.69, 18.77], [0.0, 4.03, 18.77], [-15.19, 5.3, 20.78], [-13.33, 1.38, 20.76], [-13.15, 2.64, 22.76], [-15.13, 3.92, 22.79], [-14.9, 5.27, 24.65], [-12.88, 1.06, 24.56], [-7.61, 4.8, 43.15], [-9.1, 4.42, 42.71], [-9.63, 2.9, 42.61], [-10.12, 0.24, 42.1], [-11.85, 5.36, 41.81], [-9.29, 1.68, 41.53], [-7.57, 1.47, 41.22], [-6.86, 4.18, 40.64], [-11.81, 2.62, 40.17], [-10.11, 2.17, 40.09], [-7.58, 2.51, 38.65], [-9.28, 2.1, 38.56], [-9.45, 0.57, 38.01], [-10.1, 3.26, 37.54], [-11.81, 3.0, 37.21], [-9.28, 4.69, 36.97], [-7.57, 4.43, 36.64], [-6.91, 1.75, 36.16], [-11.81, 0.21, 35.61], [-10.11, 5.16, 35.52], [-7.58, 0.13, 34.09], [-9.28, 5.08, 34.0], [-9.45, 3.54, 33.44], [-10.1, 0.86, 32.97], [-11.81, 0.6, 32.64], [-9.28, 2.29, 32.4], [-7.57, 2.03, 32.07], [-6.91, 4.72, 31.59], [-11.8, 3.19, 31.04], [-10.11, 2.73, 30.92], [-7.59, 3.2, 29.48], [-9.29, 2.73, 29.37], [-9.4, 1.25, 28.66], [-10.11, 3.93, 28.42], [-11.83, 3.69, 28.09], [-9.34, 5.32, 27.63], [-7.58, 5.06, 27.25], [-6.89, 2.36, 27.02], [-11.91, 0.9, 26.59], [-10.41, 0.2, 26.34], [-12.67, 4.8, 43.15], [-14.16, 4.42, 42.71], [-14.69, 2.9, 42.61], [-15.19, 0.24, 42.1], [-1.72, 5.36, 41.81], [-14.36, 1.68, 41.53], [-12.64, 1.47, 41.22], [-11.93, 4.18, 40.64], [-1.69, 2.62, 40.17], [-15.17, 2.17, 40.09], [-12.64, 2.51, 38.65], [-14.34, 2.1, 38.56], [-14.51, 0.57, 38.01], [-15.16, 3.26, 37.54], [-1.68, 3.0, 37.21], [-14.34, 4.69, 36.97], [-12.63, 4.43, 36.64], [-11.97, 1.75, 36.16], [-1.69, 0.21, 35.61], [-15.18, 5.16, 35.52], [-12.64, 0.13, 34.09], [-14.34, 5.08, 34.0], [-14.51, 3.54, 33.44], [-15.16, 0.86, 32.97], [-1.68, 0.6, 32.64], [-14.34, 2.29, 32.4], [-12.63, 2.03, 32.07], [-11.97, 4.72, 31.59], [-1.69, 3.19, 31.05], [-15.18, 2.78, 30.97], [-12.66, 3.16, 29.53], [-14.35, 2.71, 29.46], [-14.55, 1.19, 28.92], [-0.0, 3.87, 28.47], [-1.69, 3.65, 28.12], [-14.42, 5.31, 27.87], [-12.74, 5.08, 27.54], [-12.02, 2.43, 27.07], [-1.64, 0.9, 26.58], [-0.06, 0.35, 26.47], [-2.54, 4.8, 43.15], [-4.04, 4.42, 42.71], [-4.56, 2.9, 42.61], [-5.06, 0.24, 42.1], [-6.79, 5.36, 41.81], [-4.23, 1.68, 41.53], [-2.51, 1.47, 41.22], [-1.8, 4.18, 40.64], [-6.75, 2.62, 40.17], [-5.05, 2.17, 40.09], [-2.52, 2.51, 38.65], [-4.21, 2.1, 38.56], [-4.38, 0.57, 38.01], [-5.03, 3.26, 37.54], [-6.75, 3.0, 37.21], [-4.22, 4.69, 36.97], [-2.5, 4.43, 36.64], [-1.85, 1.75, 36.16], [-6.75, 0.21, 35.61], [-5.05, 5.16, 35.52], [-2.52, 0.13, 34.09], [-4.22, 5.08, 34.0], [-4.38, 3.54, 33.44], [-5.03, 0.86, 32.97], [-6.75, 0.6, 32.64], [-4.22, 2.29, 32.4], [-2.5, 2.03, 32.07], [-1.85, 4.72, 31.59], [-6.76, 3.2, 31.02], [-5.07, 2.77, 30.97], [-2.54, 3.15, 29.55], [-4.23, 2.7, 29.46], [-4.37, 1.15, 28.95], [-5.05, 3.85, 28.45], [-6.75, 3.66, 28.02], [-4.19, 5.28, 27.9], [-2.5, 5.07, 27.53], [-1.92, 2.41, 27.08], [-6.51, 0.88, 26.48], [-4.95, 0.29, 26.47]], "relaxed_positions_A": [[-9.5, 3.07, 7.82], [-7.6, 4.12, 7.25], [-11.39, 5.37, 9.19], [-9.49, 1.34, 9.3], [-9.49, 2.7, 11.2], [-11.39, 4.05, 11.15], [-7.6, 5.37, 13.07], [-9.49, 1.34, 13.07], [-9.49, 2.69, 14.97], [-7.6, 4.03, 14.97], [-11.39, 0.0, 16.87], [-9.49, 1.34, 16.87], [-9.49, 2.69, 18.77], [-11.39, 4.03, 18.77], [-11.49, 0.0, 20.65], [-9.54, 1.26, 20.51], [-9.56, 2.72, 22.22], [-11.35, 4.08, 22.55], [-10.71, 5.36, 24.37], [-9.41, 1.85, 24.26], [-5.7, 3.07, 7.82], [-3.8, 4.12, 7.25], [-7.59, 5.37, 9.19], [-5.7, 1.34, 9.3], [-5.7, 2.7, 11.2], [-7.59, 4.05, 11.15], [-3.8, 5.37, 13.07], [-5.7, 1.34, 13.07], [-5.7, 2.69, 14.97], [-3.8, 4.03, 14.97], [-7.6, 0.0, 16.87], [-5.7, 1.34, 16.87], [-5.7, 2.69, 18.77], [-7.6, 4.03, 18.77], [-7.54, 0.12, 20.49], [-5.62, 1.36, 20.65], [-5.74, 2.81, 22.47], [-7.66, 4.03, 22.24], [-7.97, 0.35, 23.59], [-6.11, 1.36, 24.25], [-1.9, 3.07, 7.82], [-0.0, 4.12, 7.25], [-3.8, 5.37, 9.19], [-1.9, 1.34, 9.3], [-1.9, 2.7, 11.2], [-3.8, 4.05, 11.15], [0.0, 5.37, 13.07], [-1.9, 1.34, 13.07], [-1.9, 2.69, 14.97], [0.0, 4.03, 14.97], [-3.8, 0.0, 16.87], [-1.9, 1.34, 16.87], [-1.9, 2.69, 18.77], [-3.8, 4.03, 18.77], [-3.74, 5.32, 20.76], [-1.88, 1.35, 20.77], [-1.94, 2.67, 22.78], [-3.85, 4.02, 22.73], [-4.23, 0.09, 24.65], [-2.11, 0.99, 24.45], [-13.29, 3.07, 7.82], [-11.39, 4.12, 7.25], [-15.19, 5.37, 9.19], [-13.29, 1.34, 9.3], [-13.29, 2.7, 11.2], [-15.19, 4.05, 11.15], [-11.39, 5.37, 13.07], [-13.29, 1.34, 13.07], [-13.29, 2.69, 14.97], [-11.39, 4.03, 14.97], [0.0, 0.0, 16.87], [-13.29, 1.34, 16.87], [-13.29, 2.69, 18.77], [0.0, 4.03, 18.77], [-15.19, 5.3, 20.79], [-13.33, 1.38, 20.75], [-13.15, 2.63, 22.78], [-15.13, 3.92, 22.79], [-14.91, 5.29, 24.65], [-12.88, 1.06, 24.54], [-7.61, 4.8, 43.16], [-9.11, 4.42, 42.72], [-9.63, 2.91, 42.62], [-10.13, 0.25, 42.11], [-11.86, 5.36, 41.82], [-9.3, 1.68, 41.54], [-7.58, 1.48, 41.23], [-6.87, 4.18, 40.65], [-11.82, 2.62, 40.18], [-10.12, 2.17, 40.1], [-7.59, 2.52, 38.66], [-9.29, 2.1, 38.57], [-9.45, 0.57, 38.02], [-10.11, 3.26, 37.55], [-11.82, 3.0, 37.22], [-9.29, 4.7, 36.98], [-7.57, 4.43, 36.65], [-6.92, 1.75, 36.17], [-11.82, 0.22, 35.62], [-10.12, 5.16, 35.53], [-7.59, 0.13, 34.1], [-9.29, 5.08, 34.01], [-9.45, 3.55, 33.45], [-10.11, 0.86, 32.98], [-11.82, 0.6, 32.65], [-9.29, 2.3, 32.41], [-7.57, 2.04, 32.08], [-6.92, 4.72, 31.6], [-11.81, 3.19, 31.05], [-10.11, 2.74, 30.93], [-7.59, 3.19, 29.49], [-9.29, 2.73, 29.38], [-9.41, 1.25, 28.68], [-10.11, 3.92, 28.42], [-11.83, 3.69, 28.1], [-9.35, 5.32, 27.65], [-7.58, 5.06, 27.27], [-6.91, 2.37, 27.02], [-11.91, 0.9, 26.61], [-10.4, 0.22, 26.34], [-12.68, 4.8, 43.16], [-14.17, 4.42, 42.72], [-14.7, 2.91, 42.62], [-15.19, 0.25, 42.11], [-1.73, 5.36, 41.82], [-14.36, 1.68, 41.54], [-12.64, 1.48, 41.23], [-11.94, 4.18, 40.65], [-1.69, 2.62, 40.18], [-15.18, 2.17, 40.1], [-12.65, 2.52, 38.66], [-14.35, 2.1, 38.57], [-14.52, 0.57, 38.02], [-15.17, 3.26, 37.55], [-1.69, 3.0, 37.22], [-14.35, 4.7, 36.98], [-12.64, 4.43, 36.65], [-11.98, 1.75, 36.17], [-1.69, 0.22, 35.62], [-15.19, 5.16, 35.53], [-12.65, 0.13, 34.1], [-14.35, 5.08, 34.01], [-14.52, 3.55, 33.45], [-15.17, 0.86, 32.98], [-1.69, 0.6, 32.65], [-14.35, 2.3, 32.41], [-12.64, 2.04, 32.08], [-11.98, 4.72, 31.6], [-1.69, 3.2, 31.06], [-15.19, 2.78, 30.98], [-12.66, 3.15, 29.54], [-14.36, 2.71, 29.47], [-14.56, 1.19, 28.94], [-0.0, 3.86, 28.47], [-1.7, 3.64, 28.13], [-14.42, 5.31, 27.88], [-12.74, 5.08, 27.55], [-12.04, 2.44, 27.06], [-1.64, 0.9, 26.59], [-0.06, 0.37, 26.48], [-2.55, 4.8, 43.16], [-4.04, 4.42, 42.72], [-4.57, 2.91, 42.62], [-5.07, 0.25, 42.11], [-6.79, 5.36, 41.82], [-4.24, 1.68, 41.54], [-2.52, 1.48, 41.23], [-1.81, 4.18, 40.65], [-6.76, 2.62, 40.18], [-5.06, 2.17, 40.1], [-2.53, 2.52, 38.66], [-4.22, 2.1, 38.57], [-4.39, 0.57, 38.02], [-5.04, 3.26, 37.55], [-6.75, 3.0, 37.22], [-4.22, 4.7, 36.98], [-2.51, 4.43, 36.65], [-1.86, 1.75, 36.17], [-6.76, 0.22, 35.62], [-5.06, 5.16, 35.53], [-2.53, 0.13, 34.1], [-4.22, 5.08, 34.01], [-4.39, 3.55, 33.45], [-5.04, 0.86, 32.98], [-6.75, 0.6, 32.65], [-4.22, 2.3, 32.41], [-2.51, 2.04, 32.08], [-1.86, 4.72, 31.6], [-6.77, 3.2, 31.03], [-5.07, 2.77, 30.97], [-2.55, 3.15, 29.56], [-4.24, 2.69, 29.47], [-4.38, 1.15, 28.96], [-5.05, 3.85, 28.44], [-6.75, 3.65, 28.03], [-4.19, 5.28, 27.9], [-2.5, 5.07, 27.53], [-1.93, 2.42, 27.07], [-6.52, 0.88, 26.51], [-4.95, 0.3, 26.47]], "largest_force_eV_per_A": 0.042}, "run_times": ["structure search with the learned potential PET-MAD and D3 (200 atoms): 625 s on 16 vCPUs (AMD EPYC).", "r²SCAN+rVV10 potentials and edges of a bulk crystal in our DFT code, 2 runs (2 to 10 atoms): 4 to 12 s each on 16 vCPUs (AMD EPYC).", "HSE06 band edges of a bulk crystal in our DFT code, 2 runs (2 to 10 atoms): 7 to 9 s each on 16 vCPUs (AMD EPYC, Intel Xeon).", "r²SCAN+rVV10 relaxation of a slab in our DFT code, 3 runs (80 to 200 atoms): 41 to 423 s each on 16 vCPUs (AMD EPYC).", "r²SCAN+rVV10 single point of a slab in our DFT code, 3 runs (80 to 200 atoms): 45 to 134 s each on 16 vCPUs (AMD EPYC)."]}